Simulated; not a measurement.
{"material": "I4/mmm K₂MgH₄(001) on Pnma BaCeO₃(010)", "family": "junctions of semiconductors and insulators", "design": {"substrate": "BaCeO3", "film": "K2MgH4", "fit": 1}, "method": "One abrupt interface between two stoichiometric slabs in vacuum, at 0 K, with the film strained to the substrate. Each crystal was relaxed beforehand in r²SCAN+rVV10 in VASP. The learned potential PET-MAD ranked its faces and endings, and with D3 chose the arrangement, and but for a ferromagnet set the film's thinning and inner displacements and each slab's far face, which DFT holds as they are. r²SCAN+rVV10 in our DFT code (PAW, 480 eV, dipole correction) relaxed up to 6 Å on each side of the interface, and the same atoms of each slab alone, for up to three pairs of endings. The values are those of the pair with the highest work of separation less what its two cuts cost in the potential. Band edges are those of the unstrained bulk crystals in HSE06, plus any spin–orbit shift from r²SCAN in VASP, lined up by the atoms' potentials in each slab's middle, and followed to the interface along any field there.", "check_against_measurements": {"summary": "The valence offsets were compared with published measurements on 103 pairs, whatever face was measured, and the conduction offsets on 40, many of them derived from measured gaps. They were 0.91 and 0.93 eV off (root mean square). Half of the valence offsets were within 0.38 eV, but 19 missed by over 1 eV, and the worst by 3.9 eV. Sorted afterwards, those with a face that is said to be made neutral by a partly filled plane, or with a warning of a field, did no better than predicting no change, and those with a gap of over 6 eV were about 1.2 eV off. The work and the dipole are unchecked. About a fifth of the library was added after this comparison: most of its magnets, ordered alloys and semimetals, every crystal of over 24 atoms, and those with Pr, Nd or a noble gas.", "properties": {"valence offset": {"bar": "missed, with a mean error in a change of 0.92 eV, against a bar of 0.35 and 1.76 for predicting no change", "least_change_taken_as_resolved": "0.95 eV"}, "conduction offset": {"bar": "missed, with a mean error in a change of 0.70 eV, against a bar of 0.35 and 1.42 for predicting no change", "least_change_taken_as_resolved": "0.95 eV"}}}, "known_limit": "Where a line on other endings gives only their values, their warnings weren't printed. Such an ending may have a field, charge in its bands, next to no gap or rearranged atoms, as about half of those in a test of junctions did. Our DFT code often warns that a k-mesh, which is shifted off Γ, lacks the crystal's symmetry. For 107 bulk crystals with that warning, the HSE06 gaps were within 0.1 eV of VASP's. Its effect on the slabs is untested.", "warnings": ["Nothing tests whether the two crystals would react, or whether this interface could be grown. Other faces, endings or oxygen contents can give very different values."], "substrate": {"formula": "BaCeO3", "space_group": "Pnma", "lattice_lengths_A": [6.209, 8.765, 6.233], "face": "(010)", "cells_in_the_ending": 1, "outer_planes_before_relaxing": "O₂, Ce₂ at 0.4 Å, O₂ at 0.7 Å, Ba₂O₂ at 2.6 Å", "hse06_gap_eV": 3.9, "spin_orbit_coupling_included": true, "bare_ionisation_energy_eV": 4.85, "bare_electron_affinity_eV": 0.95}, "film": {"formula": "K2MgH4", "space_group": "I4/mmm", "lattice_lengths_A": [3.986, 3.986, 13.451], "face": "(001)", "cells_in_the_ending": 1, "outer_planes_before_relaxing": "KH, MgH₂ at 2.0 Å", "hse06_gap_eV": 4.6, "spin_orbit_coupling_included": false, "bare_ionisation_energy_eV": 4.14, "bare_electron_affinity_eV": -0.46}, "fit": "5 cells of K₂MgH₄(001) on 2 of BaCeO₃(010), with [120] along [10-1], in 77.4 Å² and 205 atoms; the film is strained by −1.1% and −1.5% in the plane and +0.8% along its normal", "values": {"valence_offset_eV": 0.61, "conduction_offset_eV": 1.32, "work_of_separation_J_per_m2": 0.42, "shortest_distance_across_A": 2.66, "interface_dipole_eV": -0.1, "alignment": "staggered (type II), with the lower conduction edge in BaCeO₃ and the higher valence edge in K₂MgH₄"}, "standard_errors": {}, "definitions": {"valence_offset_eV": "The film's valence edge less the substrate's.", "conduction_offset_eV": "The film's conduction edge less the substrate's.", "work_of_separation_J_per_m2": "The energy to part the interface into two relaxed slabs, with the film still strained.", "shortest_distance_across_A": "The shortest distance between an atom of the substrate and one of the film.", "interface_dipole_eV": "How far joining raises the film's levels against the substrate's, from where a common vacuum level puts them."}, "search": ["the learned potential PET-MAD, with D3's dispersion, relaxed 32 placings of 2 pairs of endings, and has a work of separation of 0.60 J/m² for this one", "BaCeO₃ ends, before relaxing and in one cell of its face, in O₂, Ce₂ at 0.4 Å, O₂ at 0.7 Å, Ba₂O₂ at 2.6 Å", "K₂MgH₄ ends, before relaxing and in one cell of its face, in KH, MgH₂ at 2.0 Å"], "other_endings": ["in the same DFT with BaCeO₃ ending in Ba₂O₂, O₂ at 1.8 Å, Ce₂ at 2.2 Å, O₂ at 2.6 Å, which ranks 0.10 J/m² behind: valence offset +0.33 eV, conduction offset +1.03 eV, dipole +0.06 eV and work of separation 0.32 J/m²"], "bonding": "shortest distance across 2.66 Å (H–Ce, the film's atom first); contacts within 1.17 times their covalent radii and 0.7 Å of both atoms' shortest: H–Ce 2.6 per nm² at 2.66–2.67 Å, K–O 9.0 per nm² at 2.77–3.14 Å, K–Ce 5.2 per nm² at 3.14–3.34 Å", "structure": {"cell_A": [[6.209, 6.233, 0.0], [-6.209, 6.233, 0.0], [0.0, 0.0, 53.76]], "symbols": "Ba Ba O O O O Ce Ce O O Ba Ba O O O O Ce Ce O O Ba Ba O O O O Ce Ce O O Ba Ba O O O O Ce Ce O O Ba Ba O O O O Ce Ce O O Ba Ba O O O O Ce Ce O O Ba Ba O O O O Ce Ce O O Ba Ba O O O O Ce Ce O O Ba Ba O O O O Ce Ce O O Ba Ba O O O O Ce Ce O O H K Mg H H K H H K Mg H H K H H K Mg H H K H H K Mg H H K H H K Mg H H K H H K Mg H H K H H K Mg H H K H H K Mg H H K H H K Mg H H K H H K Mg H H K H H K Mg H H K H H K Mg H H K H H K Mg H H K H H K Mg H H K H H K Mg H H K H", "substrate_atoms": 100, "positions_from_the_learned_potential_A": [[-0.24, 9.5, 7.09], [-3.34, 6.08, 7.09], [3.32, 3.58, 7.04], [0.22, 5.77, 7.04], [-1.91, 7.43, 8.8], [1.2, 1.92, 8.8], [-0.01, 0.03, 9.14], [-3.12, 9.32, 9.14], [1.95, 5.04, 9.41], [-1.16, 10.54, 9.4], [0.15, 3.14, 11.4], [3.26, 6.21, 11.4], [-3.23, 8.87, 11.36], [-0.13, 6.71, 11.36], [-1.37, 10.73, 13.2], [1.74, 4.86, 13.2], [-3.1, 9.35, 13.57], [0.0, 0.0, 13.57], [1.37, 1.74, 13.95], [-1.74, 7.61, 13.95], [-0.14, 9.31, 15.77], [-3.24, 6.27, 15.77], [3.21, 3.61, 15.77], [0.1, 5.74, 15.77], [-1.74, 7.61, 17.58], [1.37, 1.74, 17.58], [0.0, 0.0, 17.96], [-3.1, 9.35, 17.96], [1.74, 4.86, 18.33], [-1.37, 10.73, 18.33], [0.14, 3.16, 20.15], [3.24, 6.19, 20.15], [-3.21, 8.85, 20.15], [-0.1, 6.73, 20.15], [-1.37, 10.73, 21.97], [1.74, 4.86, 21.97], [-3.11, 9.34, 22.34], [0.0, 0.01, 22.35], [1.33, 1.76, 22.68], [-1.76, 7.61, 22.68], [-0.09, 9.32, 24.58], [-3.16, 6.23, 24.58], [3.01, 3.56, 24.53], [0.07, 5.88, 24.53], [-1.64, 7.81, 26.19], [-4.67, 7.69, 26.29], [-0.01, 12.31, 26.72], [2.95, 3.1, 26.67], [1.45, 4.66, 26.77], [-1.6, 10.83, 26.82], [-0.24, 3.27, 7.09], [2.87, 6.08, 7.09], [-2.89, 3.58, 7.04], [0.22, 12.0, 7.04], [4.3, 7.43, 8.8], [1.2, 8.15, 8.8], [-0.01, 6.26, 9.14], [3.09, 9.32, 9.14], [-4.26, 5.04, 9.41], [-1.16, 4.3, 9.4], [0.15, 9.37, 11.4], [-2.95, 6.21, 11.4], [2.98, 8.87, 11.36], [-0.13, 0.48, 11.36], [-1.37, 4.49, 13.2], [-4.47, 4.86, 13.2], [3.1, 9.35, 13.57], [-0.0, 6.23, 13.57], [1.37, 7.97, 13.95], [4.47, 7.61, 13.95], [-0.14, 3.08, 15.77], [2.97, 6.27, 15.77], [-3.0, 3.61, 15.77], [0.1, 11.97, 15.77], [4.47, 7.61, 17.58], [1.37, 7.97, 17.58], [-0.0, 6.23, 17.96], [3.1, 9.35, 17.96], [-4.47, 4.86, 18.33], [-1.37, 4.49, 18.33], [0.14, 9.39, 20.15], [-2.97, 6.19, 20.15], [3.0, 8.85, 20.15], [-0.1, 0.5, 20.15], [-1.37, 4.49, 21.97], [-4.47, 4.86, 21.97], [-3.08, 3.1, 22.34], [0.02, 6.26, 22.34], [1.35, 8.01, 22.68], [4.43, 7.56, 22.68], [-0.02, 3.13, 24.62], [3.06, 6.25, 24.67], [-2.91, 3.53, 24.56], [-0.0, 11.98, 24.56], [-1.5, 1.54, 26.47], [1.54, 7.89, 26.34], [-0.04, 6.37, 26.66], [-2.98, 3.17, 26.71], [-4.57, 4.65, 26.86], [-1.56, 4.84, 26.85], [-0.98, 7.6, 46.72], [0.27, 5.11, 46.69], [-0.97, 7.61, 44.73], [-1.59, 5.74, 44.71], [0.89, 6.99, 44.71], [0.26, 5.11, 42.78], [-0.97, 7.61, 42.72], [0.27, 5.12, 40.0], [-0.97, 7.61, 39.96], [0.27, 5.12, 38.0], [0.89, 6.98, 37.99], [-1.59, 5.74, 38.0], [-0.97, 7.61, 36.03], [0.27, 5.12, 35.99], [-0.99, 7.59, 33.25], [0.26, 5.08, 33.23], [-0.97, 7.53, 31.25], [-1.6, 5.67, 31.22], [0.85, 6.99, 31.38], [0.35, 4.83, 29.36], [1.82, 2.63, 29.24], [2.75, 6.36, 46.72], [-2.22, 10.1, 46.69], [2.75, 6.36, 44.73], [2.13, 4.49, 44.71], [4.62, 5.74, 44.71], [-2.22, 10.1, 42.78], [2.75, 6.36, 42.72], [-2.21, 10.1, 40.0], [2.75, 6.36, 39.96], [-2.21, 10.1, 38.0], [4.62, 5.74, 37.99], [2.13, 4.49, 38.0], [2.75, 6.36, 36.03], [-2.21, 10.1, 35.99], [2.73, 6.36, 33.32], [-2.19, 10.1, 33.23], [2.7, 6.41, 31.34], [2.15, 4.47, 31.33], [4.63, 5.81, 31.36], [4.09, 4.11, 29.48], [-0.8, 7.36, 29.18], [-2.22, 3.86, 46.72], [-0.98, 1.37, 46.69], [-2.22, 3.87, 44.73], [3.37, 8.23, 44.71], [-0.35, 3.25, 44.71], [-0.98, 1.37, 42.78], [-2.21, 3.87, 42.72], [-0.97, 1.38, 40.0], [-2.21, 3.87, 39.96], [-0.97, 1.38, 38.0], [-0.35, 3.24, 37.99], [3.37, 8.23, 38.0], [-2.21, 3.87, 36.03], [-0.97, 1.38, 35.99], [-2.22, 3.9, 33.27], [-0.97, 1.4, 33.25], [-2.29, 3.85, 31.28], [3.34, 8.26, 31.41], [-0.35, 3.2, 31.24], [-1.08, 1.45, 29.45], [0.19, 11.62, 29.29], [1.51, 2.62, 46.72], [-3.46, 6.36, 46.69], [1.51, 2.62, 44.73], [-5.32, 6.98, 44.71], [-2.84, 8.23, 44.71], [-3.46, 6.36, 42.78], [1.51, 2.62, 42.72], [-3.46, 6.36, 40.0], [1.51, 2.62, 39.96], [-3.46, 6.36, 38.0], [-2.83, 8.23, 37.99], [-5.32, 6.98, 38.0], [1.51, 2.62, 36.03], [-3.45, 6.36, 35.99], [1.55, 2.61, 33.27], [-3.44, 6.36, 33.23], [1.61, 2.57, 31.27], [-5.29, 7.02, 31.32], [-2.76, 8.22, 31.27], [-3.29, 6.23, 28.91], [-2.43, 3.63, 29.27], [0.26, 11.34, 46.72], [1.51, 8.85, 46.69], [0.27, 11.35, 44.73], [-0.35, 9.48, 44.71], [-4.08, 4.49, 44.71], [1.51, 8.85, 42.78], [0.27, 11.35, 42.72], [1.51, 8.86, 40.0], [0.27, 11.35, 39.96], [1.51, 8.85, 38.0], [-4.07, 4.49, 37.99], [-0.35, 9.48, 38.0], [0.27, 11.35, 36.03], [1.51, 8.86, 35.99], [0.29, 11.36, 33.28], [1.47, 8.87, 33.24], [0.31, 11.44, 31.3], [-0.36, 9.51, 31.22], [-4.11, 4.51, 31.26], [1.28, 8.92, 29.27], [2.67, 6.45, 29.44]], "relaxed_positions_A": [[-0.24, 9.5, 7.09], [-3.34, 6.08, 7.09], [3.32, 3.58, 7.04], [0.22, 5.77, 7.04], [-1.91, 7.43, 8.8], [1.2, 1.92, 8.8], [-0.01, 0.03, 9.14], [-3.12, 9.32, 9.14], [1.95, 5.04, 9.41], [-1.16, 10.54, 9.4], [0.15, 3.14, 11.4], [3.26, 6.21, 11.4], [-3.23, 8.87, 11.36], [-0.13, 6.71, 11.36], [-1.37, 10.73, 13.2], [1.74, 4.86, 13.2], [-3.1, 9.35, 13.57], [0.0, 0.0, 13.57], [1.37, 1.74, 13.95], [-1.74, 7.61, 13.95], [-0.14, 9.31, 15.77], [-3.24, 6.27, 15.77], [3.21, 3.61, 15.77], [0.1, 5.74, 15.77], [-1.74, 7.61, 17.58], [1.37, 1.74, 17.58], [0.0, 0.0, 17.96], [-3.1, 9.35, 17.96], [1.74, 4.86, 18.33], [-1.37, 10.73, 18.33], [0.14, 3.16, 20.15], [3.24, 6.19, 20.15], [-3.21, 8.85, 20.15], [-0.1, 6.73, 20.15], [-1.37, 10.73, 21.97], [1.74, 4.86, 21.97], [-3.11, 9.34, 22.32], [0.0, 0.01, 22.33], [1.34, 1.75, 22.69], [-1.75, 7.61, 22.68], [-0.1, 9.32, 24.56], [-3.16, 6.23, 24.56], [3.01, 3.56, 24.54], [0.06, 5.88, 24.53], [-1.65, 7.82, 26.19], [-4.68, 7.69, 26.29], [-0.02, 12.31, 26.7], [2.94, 3.1, 26.65], [1.45, 4.66, 26.77], [-1.61, 10.84, 26.81], [-0.24, 3.27, 7.09], [2.87, 6.08, 7.09], [-2.89, 3.58, 7.04], [0.22, 12.0, 7.04], [4.3, 7.43, 8.8], [1.2, 8.15, 8.8], [-0.01, 6.26, 9.14], [3.09, 9.32, 9.14], [-4.26, 5.04, 9.41], [-1.16, 4.3, 9.4], [0.15, 9.37, 11.4], [-2.95, 6.21, 11.4], [2.98, 8.87, 11.36], [-0.13, 0.48, 11.36], [-1.37, 4.49, 13.2], [-4.47, 4.86, 13.2], [3.1, 9.35, 13.57], [0.0, 6.23, 13.57], [1.37, 7.97, 13.95], [4.47, 7.61, 13.95], [-0.14, 3.08, 15.77], [2.97, 6.27, 15.77], [-3.0, 3.61, 15.77], [0.1, 11.97, 15.77], [4.47, 7.61, 17.58], [1.37, 7.97, 17.58], [0.0, 6.23, 17.96], [3.1, 9.35, 17.96], [-4.47, 4.86, 18.33], [-1.37, 4.49, 18.33], [0.14, 9.39, 20.15], [-2.97, 6.19, 20.15], [3.0, 8.85, 20.15], [-0.1, 0.5, 20.15], [-1.37, 4.49, 21.97], [-4.47, 4.86, 21.97], [-3.08, 3.1, 22.33], [0.02, 6.25, 22.32], [1.36, 8.01, 22.68], [4.44, 7.57, 22.69], [-0.03, 3.13, 24.6], [3.05, 6.26, 24.65], [-2.92, 3.52, 24.56], [-0.01, 11.99, 24.56], [-1.5, 1.56, 26.48], [1.53, 7.89, 26.35], [-0.04, 6.36, 26.65], [-3.0, 3.18, 26.7], [-4.58, 4.65, 26.85], [-1.57, 4.85, 26.84], [-0.98, 7.6, 46.77], [0.26, 5.11, 46.74], [-0.98, 7.6, 44.78], [-1.59, 5.73, 44.77], [0.89, 6.98, 44.77], [0.26, 5.11, 42.83], [-0.97, 7.6, 42.77], [0.27, 5.11, 40.06], [-0.97, 7.6, 40.01], [0.27, 5.11, 38.05], [0.89, 6.98, 38.05], [-1.6, 5.73, 38.05], [-0.97, 7.6, 36.08], [0.27, 5.11, 36.04], [-0.99, 7.58, 33.28], [0.26, 5.07, 33.25], [-0.98, 7.53, 31.26], [-1.61, 5.67, 31.21], [0.85, 6.97, 31.37], [0.34, 4.84, 29.37], [1.81, 2.6, 29.22], [2.75, 6.35, 46.77], [-2.22, 10.09, 46.74], [2.75, 6.36, 44.78], [2.13, 4.49, 44.77], [4.61, 5.74, 44.77], [-2.22, 10.1, 42.83], [2.75, 6.36, 42.77], [-2.22, 10.1, 40.06], [2.75, 6.36, 40.01], [-2.21, 10.1, 38.05], [4.62, 5.73, 38.05], [2.13, 4.49, 38.05], [2.75, 6.36, 36.08], [-2.21, 10.1, 36.04], [2.73, 6.35, 33.34], [-2.19, 10.1, 33.25], [2.7, 6.41, 31.35], [2.15, 4.47, 31.33], [4.63, 5.8, 31.37], [4.08, 4.1, 29.48], [-0.82, 7.36, 29.17], [-2.22, 3.86, 46.77], [-0.98, 1.37, 46.74], [-2.22, 3.86, 44.78], [3.37, 8.23, 44.77], [-0.35, 3.24, 44.77], [-0.98, 1.37, 42.83], [-2.22, 3.87, 42.77], [-0.97, 1.37, 40.06], [-2.22, 3.86, 40.01], [-0.97, 1.37, 38.05], [-0.35, 3.24, 38.05], [3.37, 8.23, 38.05], [-2.21, 3.87, 36.08], [-0.97, 1.37, 36.04], [-2.23, 3.89, 33.3], [-0.97, 1.4, 33.27], [-2.29, 3.85, 31.3], [3.33, 8.25, 31.41], [-0.35, 3.2, 31.24], [-1.08, 1.45, 29.44], [0.19, 11.64, 29.27], [1.5, 2.61, 46.77], [-3.46, 6.35, 46.74], [1.51, 2.62, 44.78], [-5.32, 6.98, 44.77], [-2.84, 8.23, 44.77], [-3.46, 6.36, 42.83], [1.51, 2.62, 42.77], [-3.46, 6.36, 40.06], [1.51, 2.62, 40.01], [-3.46, 6.36, 38.05], [-2.83, 8.23, 38.05], [-5.32, 6.98, 38.05], [1.51, 2.62, 36.08], [-3.46, 6.36, 36.04], [1.55, 2.6, 33.3], [-3.44, 6.36, 33.25], [1.61, 2.57, 31.28], [-5.3, 7.02, 31.32], [-2.76, 8.21, 31.27], [-3.3, 6.22, 28.9], [-2.45, 3.62, 29.26], [0.26, 11.34, 46.77], [1.51, 8.85, 46.74], [0.27, 11.34, 44.78], [-0.35, 9.47, 44.77], [-4.08, 4.49, 44.77], [1.51, 8.85, 42.83], [0.27, 11.34, 42.77], [1.51, 8.85, 40.06], [0.27, 11.34, 40.01], [1.51, 8.85, 38.05], [-4.08, 4.49, 38.05], [-0.35, 9.47, 38.05], [0.27, 11.34, 36.08], [1.51, 8.85, 36.04], [0.29, 11.36, 33.31], [1.46, 8.86, 33.26], [0.3, 11.44, 31.31], [-0.36, 9.5, 31.22], [-4.12, 4.51, 31.26], [1.27, 8.91, 29.27], [2.69, 6.45, 29.44]], "largest_force_eV_per_A": 0.062}, "run_times": ["structure search with the learned potential PET-MAD and D3 (205 atoms): 226 s on 16 vCPUs (Intel Xeon).", "r²SCAN+rVV10 potentials and edges of a bulk crystal in our DFT code (20 atoms): 60 s on 16 vCPUs (Intel Xeon).", "HSE06 band edges of a bulk crystal in our DFT code (20 atoms): 95 s on 60 vCPUs (AMD EPYC).", "r²SCAN+rVV10 potentials and edges of a bulk crystal in our DFT code (7 atoms): 5 s on 16 vCPUs (AMD EPYC).", "HSE06 band edges of a bulk crystal in our DFT code (7 atoms): 7 s on 16 vCPUs (AMD EPYC).", "r²SCAN+rVV10 relaxation of a slab in our DFT code, 5 runs (100 to 205 atoms): 1,504 to 5,897 s each on 16 vCPUs (AMD EPYC).", "r²SCAN+rVV10 single point of a slab in our DFT code, 4 runs (100 to 205 atoms): 1,456 to 4,253 s each on 16 vCPUs (AMD EPYC, Intel Xeon).", "r²SCAN+rVV10 relaxation of a slab in our DFT code (105 atoms): 34 s on 16 vCPUs (AMD EPYC).", "r²SCAN+rVV10 single point of a slab in our DFT code (105 atoms): 57 s on 16 vCPUs (Intel Xeon)."]}